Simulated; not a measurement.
{"film": "amorphous Sn–Zn oxide (Sn:Zn = 1:1)", "defect": "one H in an oxygen vacancy", "series": "Single H atoms in oxygen vacancies in amorphous Sn–Zn oxide (Sn:Zn = 1:1), from site to site", "method": "Plane-wave PAW DFT in our DFT code, at the one k-point (¼, ¼, ¼) and at the film's own fixed lattice. r²SCAN found the structures, with the middle of a smooth cutoff at 330 eV in the searches and then at 540 eV. HSE06, DD-PBE0 and HISS are single points at those structures, at 510 eV. DD-PBE0 has 1/ε∞ = 0.263 of exact exchange, by the film's calculated ε∞, and HISS is a double range-separated hybrid. An even number of electrons was relaxed without spin, and then tested for a lower magnetic state in r²SCAN, but in the hybrids only at saddles with a narrow gap. \"HSE06, relaxed\" is no single point, but has each structure converged again in HSE06. At each charge DFT relaxed starting structures about the site, and for a full shell that stayed there a learned potential proposed more. The lowest form at the site was taken, which needn't be the lowest in the cell. Where hops were searched, it then settled, step by step, into any lower minimum that it reaches with its electrons kept, either over less than 0.2 eV or, if that minimum is no hop away, by a way no higher than its lowest hop. Values are for the settled form unless they say otherwise. Only forms with the H on metal were searched, and a hydroxyl beside trapped electrons may lie lower, as one did by 1.1 eV in r²SCAN in a cell of amorphous SnO₂. Further electrons count as the defect's if a metal within 4.2 Å of the H has a good share of them, so their trap may be a new bond beside it. Some starts at −1 moved metals, an O or the H by 1 to 3 Å to make room for one, and how fast such a form arises is unknown. The learned potential followed up only the first round of those starts, and only where that gave a new or lower form. A hop moves an O or H by over 1.5 Å to another site, or changes what an H is bonded to. It keeps any trapped electrons at every minimum and saddle on its way, and in r²SCAN has a barrier back of at least 0.15 eV. Its barrier is r²SCAN's highest saddle over the start, with no zero-point energy or correction for images. Where it has several, those within 0.1 eV of that one were tested too, and some lower ones, as where its prefactor is large. Its rate adds the waiting time over any of them that lengthens the wait by a quarter or more in some method. An untested one may still be the slowest. A rate is along that one way, and counts no time in any minimum but the start. A hop's end may fall further. A single hop may be undone, so these aren't the activation energies of diffusion. Climbing-image nudged elastic bands (NEBs) ran towards the likeliest neighbouring minima. A saddle was sought at each hump, and any that converged was relaxed down both sides, until saddles, or NEBs with no hump, joined the two ends, or a few rounds had run. The lowest hops found are given, with each sort of end in turn. Rates are from harmonic transition-state theory with quantum modes and no thermal expansion, times Skodje and Truhlar's tunnelling factor for a parabolic barrier. A prefactor is one saddle's rate divided by exp(−barrier/kT), so it includes the zero-point energy, which the barrier leaves out. Every method's rate has r²SCAN's prefactor, in which any other mode within 15 cm⁻¹ of zero counts as 15. The modes are the whole cell's, at the lower cutoff. Structures and charges are r²SCAN's. A metal counts as bonded to O and to H within 2.6 and 2.35 Å for Sn and 2.5 and 2.25 Å for Zn. A bond to O is broken or made if it passes that by 0.15 Å on both sides. Coordinates are in Å from the O, the vacant site, the H or the middle of two H.", "film's_making": "The film is modelled by 6 cubic and periodic cells of 155 atoms, with no surface and no hydrogen of their own. They're fully oxidised (Sn at +4, Zn at +2), so no cation dopes them, and they have no carriers. A learned potential cooled each from a melt, at 30 K/ps from 1,900 to 700 K, at no pressure. Its cations began mixed at random, and cells so small can't show whether they would separate. r²SCAN relaxed the cells to zero pressure, though a cube keeps a shear stress, mostly of 1 to 2 GPa, and aged them: it put a vacancy (neutral, and +2) or a proton at each O, or a hydride beside each metal atom, relaxed, undid that and relaxed again, and kept forms that were over 0.04 eV lower with no O–O or metal–metal bond. A wider search can still find lower ones. A sputtered or ALD film isn't made so, and its structure may differ.", "known_errors": "A random sample of defects was repeated, across some tens of amorphous oxides of In or Sn with various other cations. At the same structures, 55 r²SCAN barriers differed in VASP by 0.04 eV (root mean square; 5% of their mean). Against the RPA at the same structures, 227 barriers differed by 14% of their mean in r²SCAN, 8% in HSE06, 7% in DD-PBE0 and 18% in HISS (root mean squares). On average r²SCAN's were 7% lower, and HISS's 7% higher. The following tests are of the same methods in amorphous In–Ga–Zn oxides, and not in this film. At 34 sites r²SCAN's search was repeated with twice the effort and another seed. Of their 50 lowest barriers, 37 stayed within 0.05 eV. The rest moved by a median of 24%, and three several-fold, mostly as the defect began in another form. At the full cutoff and with opposite finite differences, 12 hops' r²SCAN prefactors moved by 0.08 of a decade (root mean square; 20%), but the harmonic approximation itself wasn't tested. Converged again in cells eight times as large, in r²SCAN at the lower cutoff, 61 barriers moved by 0.10 eV (root mean square; 12% of their mean), and most where the defect rearranges the film widely. Nine more had saddles whose filled level lay over r²SCAN's conduction edge or within 0.3 eV of it, and at least four of those ionised. Even with their electrons kept at the defect, the nine fell by 25% on average (17% in HSE06 at those structures), and two by over 75%.", "lab_check": "Nothing that this method gives for defects in this film has been checked against measurements. Against six measured amorphous oxides with Sn or Mg, HSE06's gaps were on average 31% too narrow, and HISS's and DD-PBE0's 12 and 15% off (root mean squares). What follows is of the same method in oxides of In, Ga and Zn alone. We found no measured barrier or rate that is known to be this defect's, so these values are unchecked. Models of films' anneals and transistors' drift that were built on like calculations have missed their tests against measurements.", "cell": {"atoms": "Sn31 Zn31 O93", "side_Å": 12.45, "film's_density_g/cm³": 6.2}, "site": "cell 3, site 98 (Sn2Zn2), an O that was chosen at random, apart from its cell's others", "charges": [{"charge": "+1", "start": {"vacant_O_site_in_the_perfect_film": {"its_metals_(and_how_many_O_each_has)": "Sn at 2.02 Å (5 O), Zn at 2.06 Å (4 O), Sn at 2.13 Å (6 O), Zn at 2.34 Å (6 O)", "Bader_charge_e": -1.3, "electron's_potential_energy_over_the_mean_at_O_eV": -0.55}, "hydrogen_is": "H on metal", "hydrogen": [{"nearest_O_Å": 2.814, "its_metals": "Sn at 1.79 Å (4 O), Sn at 2.33 Å (5 O)", "Bader_charge_e": -0.45}]}, "search": "36 relaxations at neighbouring places, 25 NEBs and 25 saddles", "hops": [{"hop": "from H on metal to a hydroxyl", "saddles_on_the_way": 2, "H_moves_Å": [1.71], "film's_change": {"furthest_move": "Zn by 1.19 Å", "move_over_0.5_Å": "5 Zn, 4 O and 2 Sn", "bonds_broken": "3 Sn–O and 5 Zn–O", "bonds_made": "4 Zn–O"}, "saddle": {"its_unstable_mode_moves_most": "H", "hydrogen": [{"nearest_O_Å": 1.412, "next_O_Å": 2.56, "between_those_O_Å": 3.0, "nearest_O's_metals": "Sn at 2.19 Å (5 O), Sn at 2.30 Å (5 O), Zn at 2.32 Å (4 O)", "its_metals": "Sn at 1.99 Å (4 O), Zn at 2.04 Å (4 O)", "Bader_charge_e": -0.02}], "atoms_within_3.5_Å_of_the_moving_H_xyz": "H 0.00 0.00 0.00; O -0.47 -1.27 -0.41; Sn 0.63 1.86 0.31; Zn -1.87 0.57 -0.57; Sn 1.71 -1.17 -1.15; Zn -0.59 -0.30 2.39; O -2.07 0.49 1.43; O 2.09 -2.22 0.44; O -0.08 1.83 2.49; O 1.28 -0.10 -2.83; O 3.03 0.31 -0.81; O 1.22 2.52 -1.55; Sn -2.23 -2.39 0.24; O -0.91 3.16 0.50; O -3.11 -0.89 -0.94; O -1.42 0.26 -3.06; O 0.86 -1.59 2.87", "imaginary_wavenumber_cm⁻¹": 1142}, "end": {"hydrogen_is": "a hydroxyl", "hydrogen": [{"nearest_O_Å": 0.972, "next_O_Å": 2.65, "between_those_O_Å": 2.78, "nearest_O's_metals": "Sn at 2.04 Å (5 O), Zn at 2.16 Å (5 O)", "Bader_charge_e": 0.54}], "trapped_electrons": {"of_the_highest_filled_level": "Sn with 4 O has 26% (and gains 1.02 e)"}}, "end_over_the_start_eV": {"r²SCAN": -0.8, "HSE06": -0.98, "DD-PBE0": -0.99, "HISS": -1.01, "HSE06, relaxed": -0.99}, "barrier_eV": {"r²SCAN": 0.72, "HSE06": 0.77, "DD-PBE0": 0.8, "HISS": 1.11, "HSE06, relaxed": 0.76}, "barrier's_range_across_methods": {"eV": 0.39, "percent_of_their_mean": 47}, "zero-point_change_eV": -0.13, "rates": {"100 °C": {"prefactor_THz": 1300.0, "log10_of_the_rate_per_second": {"r²SCAN": 5.4, "HSE06": 4.7, "DD-PBE0": 4.3, "HISS": 0.1, "HSE06, relaxed": 4.8}, "range_in_decades": 5.3, "H's_rate_over_D's": 3.1}, "250 °C": {"prefactor_THz": 390.0, "log10_of_the_rate_per_second": {"r²SCAN": 7.6, "HSE06": 7.2, "DD-PBE0": 6.9, "HISS": 3.9, "HSE06, relaxed": 7.3}, "range_in_decades": 3.8, "H's_rate_over_D's": 2.0}, "400 °C": {"prefactor_THz": 250.0, "log10_of_the_rate_per_second": {"r²SCAN": 9.0, "HSE06": 8.6, "DD-PBE0": 8.4, "HISS": 6.0, "HSE06, relaxed": 8.7}, "range_in_decades": 2.9, "H's_rate_over_D's": 1.7}}}, {"hop": "from H on metal to a hydroxyl", "saddles_on_the_way": 2, "H_moves_Å": [2.52], "film's_change": {"furthest_move": "Zn by 0.64 Å", "move_over_0.5_Å": "1 Zn and 1 O", "bonds_broken": "1 Zn–O", "bonds_made": "2 Zn–O"}, "saddle": {"its_unstable_mode_moves_most": "H", "hydrogen": [{"nearest_O_Å": 1.452, "its_metals": "Sn at 2.08 Å (4 O), Sn at 2.31 Å (5 O)", "Bader_charge_e": 0.03}], "atoms_within_3.5_Å_of_the_moving_H_xyz": "H 0.00 0.00 0.00; O 0.62 -1.31 -0.11; Sn -0.25 2.06 -0.14; Sn 0.59 -0.88 -2.06; Zn -1.60 -0.09 1.78; Zn 1.82 -1.15 1.52; O 0.08 -1.28 2.40; O 2.17 0.48 -1.64; O -1.30 -2.03 -1.84; O -0.99 2.32 1.97; O -2.38 -1.89 1.31; O 1.21 2.98 0.84; O -3.09 0.88 1.05; Zn 0.38 -3.34 -0.51; O 0.27 2.77 -2.04", "imaginary_wavenumber_cm⁻¹": 1262}, "end": {"hydrogen_is": "a hydroxyl", "hydrogen": [{"nearest_O_Å": 0.981, "next_O_Å": 1.74, "between_those_O_Å": 2.52, "nearest_O's_metals": "Zn at 1.98 Å (4 O), Sn at 2.08 Å (5 O), Zn at 2.13 Å (4 O)", "Bader_charge_e": 0.6}], "trapped_electrons": {"of_the_highest_filled_level": "Sn with 4 O has 21% (and gains 0.91 e), Sn with 5 O has 6% (and gains 0.29 e)", "closest_of_those_metals": "Sn–Sn at 3.21 Å, against 3.59 in the perfect film"}}, "end_over_the_start_eV": {"r²SCAN": -0.5, "HSE06": -0.6, "DD-PBE0": -0.59, "HISS": -0.47, "HSE06, relaxed": -0.6}, "barrier_eV": {"r²SCAN": 1.02, "HSE06": 1.04, "DD-PBE0": 1.07, "HISS": 1.32, "HSE06, relaxed": 1.04}, "barrier's_range_across_methods": {"eV": 0.3, "percent_of_their_mean": 27}, "zero-point_change_eV": -0.1, "rates": {"100 °C": {"prefactor_THz": 350.0, "log10_of_the_rate_per_second": {"r²SCAN": 0.8, "HSE06": 0.5, "DD-PBE0": 0.1, "HISS": -3.2, "HSE06, relaxed": 0.5}, "range_in_decades": 4.0, "H's_rate_over_D's": 3.8}, "250 °C": {"prefactor_THz": 99.0, "log10_of_the_rate_per_second": {"r²SCAN": 4.2, "HSE06": 3.9, "DD-PBE0": 3.7, "HISS": 1.3, "HSE06, relaxed": 4.0}, "range_in_decades": 2.9, "H's_rate_over_D's": 2.1}, "400 °C": {"prefactor_THz": 62.0, "log10_of_the_rate_per_second": {"r²SCAN": 6.2, "HSE06": 6.0, "DD-PBE0": 5.8, "HISS": 3.9, "HSE06, relaxed": 6.0}, "range_in_decades": 2.2, "H's_rate_over_D's": 1.8}}}, {"hop": "from H on metal to a hydroxyl", "saddles_on_the_way": 1, "H_moves_Å": [2.61], "film's_change": {"furthest_move": "Sn by 0.39 Å"}, "saddle": {"its_unstable_mode_moves_most": "H", "hydrogen": [{"nearest_O_Å": 1.522, "its_metals": "Sn at 1.82 Å (4 O), Sn at 2.28 Å (5 O)", "Bader_charge_e": -0.06}], "atoms_within_3.5_Å_of_the_moving_H_xyz": "H 0.00 0.00 0.00; O 1.21 -0.33 -0.85; Sn -1.05 1.44 0.37; Sn -0.23 -1.82 -1.35; O -0.55 2.01 -1.58; O 0.01 -2.61 0.41; O 0.38 2.34 1.43; Sn 0.96 0.98 -2.49; O -0.49 -0.61 -2.94; Zn 1.06 -2.16 2.00; Zn 3.19 0.44 -0.36; O -1.75 1.38 2.45; O 2.31 2.04 -1.38; Zn -2.31 -1.01 2.30; O 2.39 -0.78 2.31; Zn 1.91 2.87 0.40", "imaginary_wavenumber_cm⁻¹": 1013}, "end": {"hydrogen_is": "a hydroxyl", "hydrogen": [{"nearest_O_Å": 0.979, "next_O_Å": 2.11, "between_those_O_Å": 3.0, "nearest_O's_metals": "Zn at 2.22 Å (4 O), Sn at 2.25 Å (5 O), Sn at 2.26 Å (6 O)", "Bader_charge_e": 0.59}], "trapped_electrons": {"of_the_highest_filled_level": "Sn with 4 O has 22% (and gains 0.94 e), Sn with 5 O has 6% (and gains 0.25 e)", "closest_of_those_metals": "Sn–Sn at 3.29 Å, against 3.59 in the perfect film"}}, "end_over_the_start_eV": {"r²SCAN": -0.51, "HSE06": -0.57, "DD-PBE0": -0.55, "HISS": -0.45, "HSE06, relaxed": -0.57}, "barrier_eV": {"r²SCAN": 1.06, "HSE06": 1.09, "DD-PBE0": 1.11, "HISS": 1.25, "HSE06, relaxed": 1.09}, "barrier's_range_across_methods": {"eV": 0.19, "percent_of_their_mean": 17}, "zero-point_change_eV": -0.04, "rates": {"100 °C": {"prefactor_THz": 240.0, "log10_of_the_rate_per_second": {"r²SCAN": 0.0, "HSE06": -0.4, "DD-PBE0": -0.7, "HISS": -2.5, "HSE06, relaxed": -0.4}, "range_in_decades": 2.6, "H's_rate_over_D's": 2.2}, "250 °C": {"prefactor_THz": 140.0, "log10_of_the_rate_per_second": {"r²SCAN": 3.9, "HSE06": 3.6, "DD-PBE0": 3.4, "HISS": 2.1, "HSE06, relaxed": 3.6}, "range_in_decades": 1.8, "H's_rate_over_D's": 1.7}, "400 °C": {"prefactor_THz": 110.0, "log10_of_the_rate_per_second": {"r²SCAN": 6.1, "HSE06": 5.8, "DD-PBE0": 5.7, "HISS": 4.7, "HSE06, relaxed": 5.9}, "range_in_decades": 1.4, "H's_rate_over_D's": 1.6}}}]}], "note_on_the_runs": "A run of rough relaxations has up to four, with the time of all and the steps of the longest.", "run_times": ["rough r²SCAN relaxations of a search, in our DFT code, 9 runs (155 atoms): 486 to 1,257 s each on 4 vCPUs (AMD EPYC, Intel Xeon).", "rough r²SCAN bands, with their saddles and descents, in our DFT code, 25 runs (155 atoms): 407 to 3,987 s each on 4 vCPUs (AMD EPYC, Intel Xeon).", "r²SCAN saddle search and single point, in our DFT code, 3 runs (155 atoms): 199 to 606 s each on 8 vCPUs (AMD EPYC, Intel Xeon).", "single points in HSE06, DD-PBE0, HISS, with the search for lower states, in our DFT code, 6 runs (155 atoms): 40 to 55 s each on one H100.", "HSE06 saddle search and single point, in our DFT code, 3 runs (155 atoms): 28 to 33 s each on one H100.", "r²SCAN relaxation and single point, in our DFT code, 3 runs (155 atoms): 203 to 488 s each on 8 vCPUs (AMD EPYC, Intel Xeon).", "HSE06 relaxation and single point, in our DFT code, 3 runs (155 atoms): 24 to 27 s each on one H100.", "the whole cell's rough r²SCAN force constants, by finite differences, in our DFT code, 4 runs (155 atoms): 156 to 182 s each on one H100."]}